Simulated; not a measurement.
{"formula": "Ca4Pd4As3", "space_group": "C2/c", "property": "Bader charges", "method": {"name": "r²SCAN, with Bader's analysis of the density", "program": "our DFT code", "known_error": "In our tests on over 100 crystals, our DFT code's and VASP's mean charges of an element differed by 0.01 e in the median, and by about 0.3 e at most, in perchlorates, where our DFT code's match a calculation with all the electrons."}, "notes": ["Sites are numbered by element in the order of the structure's list, and are given only where an element's atoms differ by 0.05 e or more.", "A Bader charge is not an oxidation state: in a salt it's usually smaller, and in an alloy it also counts how the atoms share the space.", "Our own script averages the atoms' charges, and gives any maximum of the density on a bond between two like atoms of a non-metal or metalloid to those atoms.", "Electrons between the atoms, as in an electride, count as an atom's unless the density has a maximum there."], "structure": {"cell": {"a": 21.322, "b": 5.515, "c": 8.024, "beta": 109.83}, "sites": [["Ca", "8f", 0.0688, 0.1332, 0.1696], ["Ca", "8f", 0.1706, 0.3714, 0.8942], ["Pd", "8f", 0.0614, 0.3814, 0.5085], ["Pd", "8f", 0.2263, 0.1405, 0.2956], ["As", "4e", 0, 0.6739, 0.25], ["As", "8f", 0.1661, 0.1297, 0.5427]], "relaxed_in": "r²SCAN", "starting_structure": "a guess, made by putting other elements into another crystal's structure, and relaxing or resizing it with learned potentials"}, "values": {"mean_charges_e": {"Ca": 1.39, "Pd": -0.7, "As": -0.92}, "charges_of_unlike_sites_e": {"Pd1": -0.77, "Pd2": -0.63, "As1": -0.98, "As2": -0.89}, "mean_basin_volumes_Å3": {"Ca": 13.6, "Pd": 23.2, "As": 24.8}}, "ground_state": {"method": "r²SCAN", "program": "our DFT code", "energy_above_hull_meV_per_atom": 10, "magnetic_order": "none"}, "run_times": {"this_property": ["Our DFT code, r²SCAN single point with Bader charges (22 atoms, 200 k-points): 50 s on 16 vCPUs (Intel Xeon)."]}}